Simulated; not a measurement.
{"reaction": "TaI5 + CH3CH(CH3)OH → Ta(CH3CH(CH3)O)I4 + HI", "what": "Protolysis in the gas: the CH3CH(CH3)O of CH3CH(CH3)OH takes the place of I on Ta, and that leaves with its H.", "abbreviations": {"CH3CH(CH3)O": "isopropoxide"}, "about": "One reaction of two uncharged molecules in the gas. The first is a precursor for atomic layer or chemical vapour deposition, a fragment of one or the product of its earlier exchanges, and the other a co-reactant, etchant, by-product or radical that it may meet. Such reactions run where doses overlap, and are only analogues of those on a surface. The reaction was listed by rule, so the same pair may react faster in another way, and its molecules may never have been made. Each is taken as a monomer, though some, such as BH3 and many of Al's, dimerise. Formulas show which atoms are joined, and no multiple bonds.", "method": {"program": "PySCF 2.15.1, in Gaussian basis sets with density fitting. Elements beyond Kr have scalar-relativistic core potentials, and lighter ones no relativity.", "search": "The learned potential OrbMol-v2 searched each molecule's shapes, conformers and spins. It sought the path from random guesses with the bonds half made, and by drawing the free molecules together, and followed each saddle down on both sides. Isomers of one complex are taken to interconvert freely.", "structures": "The lowest few forms of each molecule and the lowest path's saddles were relaxed in ωB97X-D3(BJ), in def2-TZVP with def2-SVP on C and H. So were that path's intermediates, and the reactants' complex and the deepest one where the potential binds them by over 34 kJ/mol, in one whole spin. That functional also gave the harmonic vibrations (by finite differences), the dipoles, the Mayer bond orders and the Hirshfeld charges, whose free atoms are spherical, spin-restricted Hartree–Fock ones.", "energies": "Single points on those structures in def2-TZVPD, with no counterpoise correction. ωB97M-V is the main method, and each molecule has the spin that is lowest in it. Open shells are unrestricted, and so is a singlet saddle, pair's complex or molecule with a partly filled d shell, where ωB97X-D3(BJ) finds that lower. Those states were tested for stability only in that functional, from which the others start. The d⁰ molecules of Cr, Ru and Os were tested too, unless a doubt says otherwise, but are taken as open shells only where all four functionals prefer that by 8 kJ/mol or more, since exact exchange favours it. Other singlet molecules are restricted and untested. r²SCAN has no exact exchange, and usually puts barriers too low. Spin–orbit coupling is left out, but for the levels of free O, OH and halogen atoms, which are from separate first-order PBE0 runs in our DFT code.", "thermal_terms": "Ideal gases at 1 bar, of rigid rotors with unscaled harmonic vibrations, each in one conformer. The entropy of modes under about 100 cm⁻¹ is damped by Grimme's formula. All the methods share these terms.", "rates": "Transition-state theory from the free reactants over each saddle, with Eckart's tunnelling. That is in series with their meeting, as hard spheres 5 Å across, and with the products' parting, by detailed balance with such a meeting (or for a single product, with its falling apart at kT/h). They're forward rates, in the limit of high pressure, with any complex in a steady state. An error of 10 kJ/mol changes one eightfold at 300 °C. The shared entropies' error can be tenfold too, and isn't in the spread."}, "known_errors": ["Against measurements on small molecules, ωB97M-V missed three of our five marks. Its reaction enthalpies are off by 7 kJ/mol on average (8%) in 27 cases with no transition metal, which passed, and by 20 (24%) in 14 with one, which missed. Its 16 rates of abstraction are off threefold on average, which passed. Its 12 other rates are off twentyfold, and their changes between like cases by 106%, which missed. The worst are its only two of transition metals: Ti(NMe2)4 with NH3 is ten million times too slow, for no known reason, and Fe(CO)4 with H2, which changes spin, 20,000 times too fast. Its 20 activation energies are off by 7 kJ/mol (42%), which missed. In that order CCSD(T), which lacks that Ti case, is off by 6%, 16%, elevenfold, eightfold and 21%. Four more cases have no calculated rate. Nearly all the rates are of silanes and germanes, and none is of Mo, W, Ru, Rh or Ir, nor of an exchange between centres, a silylation, an addition to an oxo or a transfer of O.", "In 47 random cases with a rate, most of them small, a separate search from other random starts gave one over ten times higher in 1 (2%), by 300,000 times, and over ten times lower in 2.", "DFT refines only the potential's lowest saddle for a stage, unless that fails. "], "molecules": {"TaI5": {"spin": "singlet", "reacting_bonds": ["Ta–I 2.61 Å, order 1.26"], "charges_e": ["Ta +0.34"], "dipole_D": 0.01, "symmetry_number": 6}, "CH3CH(CH3)OH": {"spin": "singlet", "reacting_bonds": ["H–O 0.96 Å, order 0.98"], "dipole_D": 1.7, "symmetry_number": 1}, "Ta(CH3CH(CH3)O)I4": {"spin": "singlet", "reacting_bonds": ["Ta–O 1.83 Å, order 1.31"], "charges_e": ["Ta +0.44"], "dipole_D": 4.64, "symmetry_number": 1}, "HI": {"spin": "singlet", "reacting_bonds": ["H–I 1.61 Å, order 0.99"], "dipole_D": 0.51, "symmetry_number": 1}}, "reaction_enthalpy_at_298_K_kJ_mol": {"ωB97M-V": -74.2, "PW6B95-D3(BJ)": -52.7, "PBE0-D3(BJ)": -53.7, "r²SCAN-D4": -65.1, "range": "21.5 kJ/mol, 35% of their mean size", "signs": "agree"}, "of_which_zero_point_kJ_mol": -11.9, "reaction_entropy_at_298_K_J_mol_K": -21.5, "ωB97M-V_reaction_free_energy_at_1_bar_kJ_mol": {"100 °C": -65.7, "200 °C": -63.0, "300 °C": -60.3, "400 °C": -57.6}, "paths": [{"whole_spin": "singlet", "tries": 176, "path": "The lowest found. A lower one may exist.", "stages": [{"imaginary_mode_cm-1": "903i", "enthalpy_over_the_free_reactants_at_298_K_kJ_mol": {"ωB97M-V": -18.5, "PW6B95-D3(BJ)": -12.6, "PBE0-D3(BJ)": -14.6, "r²SCAN-D4": -19.3, "range": "6.7 kJ/mol, 41% of their mean size", "signs": "agree"}, "of_which_zero_point_kJ_mol": -13.2, "entropy_at_298_K_J_mol_K": -180.0, "parting": ["Ta–I 3.01 Å, order 0.55", "H–O 1.44 Å, order 0.18"], "forming": ["Ta–O 1.96 Å, order 0.91", "H–I 1.74 Å, order 0.72"], "charge_on_the_first_reactants_atoms_e": -0.04, "structure_Å": "Ta 0.00 0.00 0.00; I 1.64 1.38 -1.59; I -2.00 -1.16 1.36; I -2.20 1.35 -1.56; I 1.85 -1.52 1.01; I -0.10 2.05 1.68; C 0.56 -2.94 -2.66; H 0.49 -2.43 -3.63; H 0.56 -4.03 -2.83; H 1.52 -2.67 -2.19; C -0.60 -2.55 -1.76; H -0.51 -3.04 -0.78; C -1.97 -2.85 -2.35; H -2.09 -2.35 -3.33; H -2.08 -3.93 -2.50; H -2.76 -2.51 -1.67; O -0.51 -1.12 -1.52; H -1.50 -0.18 -1.99"}], "lowest_complexes_found": [{"what": "the reactants' complex", "enthalpy_over_the_free_reactants_at_298_K_kJ_mol": {"ωB97M-V": -91.3, "PW6B95-D3(BJ)": -86.3, "PBE0-D3(BJ)": -82.0, "r²SCAN-D4": -77.8, "range": "13.5 kJ/mol, 16% of their mean size", "signs": "agree"}, "entropy_at_298_K_J_mol_K": -168.6, "parting": ["Ta–I 2.69 Å, order 1.12", "H–O 0.97 Å, order 0.92"], "forming": ["Ta–O 2.25 Å, order 0.35", "H–I 2.85 Å, order 0.00"], "charge_on_the_first_reactants_atoms_e": -0.21}]}], "rates": {"°C": [100, 200, 300, 400], "log10_rate_constant_cm3_per_molecule_and_s": {"ωB97M-V": [-13.4, -13.9, -14.1, -14.3], "PW6B95-D3(BJ)": [-14.2, -14.5, -14.7, -14.8], "PBE0-D3(BJ)": [-13.9, -14.3, -14.5, -14.6], "r²SCAN-D4": [-13.3, -13.8, -14.1, -14.3], "range": [0.9, 0.7, 0.6, 0.5]}, "ωB97M-V_log10_chance_per_collision": [-3.8, -4.4, -4.7, -4.9], "ωB97M-V_limited_at_300_°C_by": "a saddle", "ωB97M-V_tunnelling_factor_at_the_highest_saddle": [1.0, 1.0, 1.0, 1.0]}, "doubts": ["Some of these results are doubtful; see the notes after them."], "notes_on_the_results": {"doubts": ["Its highest saddle lies below the free reactants in electronic energy, where transition-state theory overstates the rate. No barrier was sought on the way into the complex before it."]}, "run_times": ["search over shapes, conformers and spins, with the learned potential OrbMol-v2, 4 runs (2 to 16 atoms): 7 to 38 s each on 4 vCPUs (AMD EPYC, Intel Xeon).", "ωB97X-D3(BJ) relaxations and vibrations, and single points in four functionals, in PySCF (6 atoms): 1,069 s on 8 vCPUs (AMD EPYC).", "ωB97X-D3(BJ) relaxations and vibrations, and single points in four functionals, in PySCF, 2 runs (2 to 12 atoms): 11 to 201 s each on 4 vCPUs (AMD EPYC).", "ωB97X-D3(BJ) relaxations and vibrations, and single points in four functionals, in PySCF (16 atoms): 3,382 s on 16 vCPUs (AMD EPYC).", "search for a reaction's path, with the learned potential OrbMol-v2, 2 runs (18 atoms): 395 to 412 s each on 16 vCPUs (AMD EPYC, Intel Xeon).", "ωB97X-D3(BJ) saddle search and vibrations, and single points in four functionals, in PySCF (18 atoms): 3,365 s on 16 vCPUs (AMD EPYC).", "ωB97X-D3(BJ) relaxation of a complex, its vibrations, and single points in four functionals, in PySCF (18 atoms): 4,977 s on 16 vCPUs (Intel Xeon)."]}